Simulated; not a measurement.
{"series": "Diffusion of Y along the Σ5 (210)[001] symmetric tilt boundary of metals", "what_changes": "the host", "about": "These values are gathered from the members' own records, and the series may have further members that aren't given here. A pair of members is compared in the methods that have both. The methods disagree on it if two put it in opposite orders, each by more than any stated margin, and it's otherwise too close to tell if one is within that margin. Signs are counted likewise. A percentage is null where the mean size is within the margin. Agreement between methods doesn't show that they're right.", "quantities": [{"quantity": "activation energy in the easiest direction, in eV", "methods_and_checks": ["r²SCAN forms and saddles in the DFT code, from a learned potential's search, with the other methods as single points on those structures, scaled to their own lattices. They're at 0 K, with one defect in a small periodic cell. Each activation energy counts from the lowest state in its own cell, so a boundary that binds the mover can have a higher one than the crystal and still carry more. H, B, C, N and O were made to travel only as interstitials. This sort missed its lab check, of activation energies in metals. Differences between guests in one metal were off by 0.41 eV, or 148% of their measured size. Differences between metals' self-diffusion were off by 0.50 eV, or 54% of their measured size. Most guests' measurements are of the triple product, which includes segregation, and were compared with the route's top over the guest in the perfect crystal. The median of three of our higher-energy boundaries stood for a polycrystal. Each was taken in its easiest direction, though a real polycrystal needs the harder ones too."], "members": [{"member": "Cu (fcc)", "note": "For Y in place of Cu, with one Cu vacancy, at the boundary: in this narrow cell it can travel through its periodic image, by a closed row of displaced atoms or by leaving a part of itself behind, which is no lone defect's route. Such forms, and the hops whose proposed paths do so, were set aside. For Y in place of Cu, with one Cu vacancy, at the boundary: its highest hop along [001] moves 4 atoms at once, by 9.6 Å in all, in a cell only 8.8 Å wide, so its barrier may depend on that width.", "r²SCAN": 1.67, "PBEsol": 1.79, "RPBE": 1.46}, {"member": "Mo (bcc)", "note": "For Y in place of Mo, with one Mo vacancy, at the boundary: its highest hop along [001] moves 3 atoms at once, by 6.9 Å in all, in a cell only 7.0 Å wide, so its barrier may depend on that width.", "r²SCAN": 2.92, "PBEsol": 2.86, "RPBE": 2.68}, {"member": "Rh (fcc)", "r²SCAN": 2.75, "PBEsol": 2.91, "RPBE": 2.5}, {"member": "Ir (fcc)", "r²SCAN": 3.39, "PBEsol": 3.56, "RPBE": 3.12}], "agreement": {"margin": 0.05, "all methods": {"on_each_member's_sign": {"agree": 4, "disagree": 0}, "on_each_pair's_order": {"agree": 5, "disagree": 0, "too_close_to_tell": 1}}, "PBEsol against r²SCAN": {"on_each_member's_sign": {"agree": 4, "disagree": 0}, "on_each_pair's_order": {"agree": 5, "disagree": 0, "too_close_to_tell": 1}, "mean_difference": 0.0975, "mean_absolute_difference_as_percent_of_the_mean_size": 4.8, "mean_absolute_difference_in_changes_between_members_as_percent_of_their_mean_size": 13.7}, "RPBE against r²SCAN": {"on_each_member's_sign": {"agree": 4, "disagree": 0}, "on_each_pair's_order": {"agree": 6, "disagree": 0}, "mean_difference": -0.242, "mean_absolute_difference_as_percent_of_the_mean_size": 9.0, "mean_absolute_difference_in_changes_between_members_as_percent_of_their_mean_size": 3.6}}}, {"quantity": "segregation energy of the lowest state, in eV (negative where it's bound)", "methods_and_checks": ["r²SCAN forms and saddles in the DFT code, from a learned potential's search, with the other methods as single points on those structures, scaled to their own lattices. They're at 0 K, with one defect in a small periodic cell. Each activation energy counts from the lowest state in its own cell, so a boundary that binds the mover can have a higher one than the crystal and still carry more. H, B, C, N and O were made to travel only as interstitials. This sort missed its lab check, of activation energies in metals. Differences between guests in one metal were off by 0.41 eV, or 148% of their measured size. Differences between metals' self-diffusion were off by 0.50 eV, or 54% of their measured size. Most guests' measurements are of the triple product, which includes segregation, and were compared with the route's top over the guest in the perfect crystal. The median of three of our higher-energy boundaries stood for a polycrystal. Each was taken in its easiest direction, though a real polycrystal needs the harder ones too."], "members": [{"member": "Cu (fcc)", "note": "For Y in place of Cu, with one Cu vacancy, at the boundary: in this narrow cell it can travel through its periodic image, by a closed row of displaced atoms or by leaving a part of itself behind, which is no lone defect's route. Such forms, and the hops whose proposed paths do so, were set aside. For Y in place of Cu, with one Cu vacancy, at the boundary: its highest hop along [001] moves 4 atoms at once, by 9.6 Å in all, in a cell only 8.8 Å wide, so its barrier may depend on that width.", "r²SCAN": -2.55, "PBEsol": -2.5, "RPBE": -2.13}, {"member": "Mo (bcc)", "note": "For Y in place of Mo, with one Mo vacancy, at the boundary: its highest hop along [001] moves 3 atoms at once, by 6.9 Å in all, in a cell only 7.0 Å wide, so its barrier may depend on that width.", "r²SCAN": -1.53, "PBEsol": -1.38, "RPBE": -1.42}, {"member": "Rh (fcc)", "r²SCAN": -2.02, "PBEsol": -2.07, "RPBE": -1.88}, {"member": "Ir (fcc)", "r²SCAN": -2.59, "PBEsol": -2.48, "RPBE": -2.42}], "agreement": {"margin": 0.05, "all methods": {"on_each_member's_sign": {"agree": 4, "disagree": 0}, "on_each_pair's_order": {"agree": 5, "disagree": 0, "too_close_to_tell": 1}}, "PBEsol against r²SCAN": {"on_each_member's_sign": {"agree": 4, "disagree": 0}, "on_each_pair's_order": {"agree": 5, "disagree": 0, "too_close_to_tell": 1}, "mean_difference": 0.065, "mean_absolute_difference_as_percent_of_the_mean_size": 4.1, "mean_absolute_difference_in_changes_between_members_as_percent_of_their_mean_size": 17.8}, "RPBE against r²SCAN": {"on_each_member's_sign": {"agree": 4, "disagree": 0}, "on_each_pair's_order": {"agree": 5, "disagree": 0, "too_close_to_tell": 1}, "mean_difference": 0.21, "mean_absolute_difference_as_percent_of_the_mean_size": 9.7, "mean_absolute_difference_in_changes_between_members_as_percent_of_their_mean_size": 25.9}}}, {"quantity": "activation energy in the easiest direction less the perfect crystal's, in eV", "methods_and_checks": ["r²SCAN forms and saddles in the DFT code, from a learned potential's search, with the other methods as single points on those structures, scaled to their own lattices. They're at 0 K, with one defect in a small periodic cell. Each activation energy counts from the lowest state in its own cell, so a boundary that binds the mover can have a higher one than the crystal and still carry more. H, B, C, N and O were made to travel only as interstitials. This sort missed its lab check, of activation energies in metals. Differences between guests in one metal were off by 0.41 eV, or 148% of their measured size. Differences between metals' self-diffusion were off by 0.50 eV, or 54% of their measured size. Most guests' measurements are of the triple product, which includes segregation, and were compared with the route's top over the guest in the perfect crystal. The median of three of our higher-energy boundaries stood for a polycrystal. Each was taken in its easiest direction, though a real polycrystal needs the harder ones too."], "members": [{"member": "Cu (fcc)", "note": "For Y in place of Cu, with one Cu vacancy, at the boundary: in this narrow cell it can travel through its periodic image, by a closed row of displaced atoms or by leaving a part of itself behind, which is no lone defect's route. Such forms, and the hops whose proposed paths do so, were set aside. For Y in place of Cu, with one Cu vacancy, at the boundary: its highest hop along [001] moves 4 atoms at once, by 9.6 Å in all, in a cell only 8.8 Å wide, so its barrier may depend on that width.", "r²SCAN": 0.37, "PBEsol": 0.36, "RPBE": 0.32}, {"member": "Mo (bcc)", "note": "For Y in place of Mo, with one Mo vacancy, at the boundary: its highest hop along [001] moves 3 atoms at once, by 6.9 Å in all, in a cell only 7.0 Å wide, so its barrier may depend on that width.", "r²SCAN": -1.2, "PBEsol": -1.13, "RPBE": -1.02}, {"member": "Rh (fcc)", "r²SCAN": -0.38, "PBEsol": -0.56, "RPBE": -0.4}, {"member": "Ir (fcc)", "r²SCAN": -0.3, "PBEsol": -0.5, "RPBE": -0.34}], "agreement": {"margin": 0.05, "all methods": {"on_each_member's_sign": {"agree": 4, "disagree": 0}, "on_each_pair's_order": {"agree": 6, "disagree": 0}}, "PBEsol against r²SCAN": {"on_each_member's_sign": {"agree": 4, "disagree": 0}, "on_each_pair's_order": {"agree": 6, "disagree": 0}, "mean_difference": -0.08, "mean_absolute_difference_as_percent_of_the_mean_size": 20.4, "mean_absolute_difference_in_changes_between_members_as_percent_of_their_mean_size": 20.5}, "RPBE against r²SCAN": {"on_each_member's_sign": {"agree": 4, "disagree": 0}, "on_each_pair's_order": {"agree": 6, "disagree": 0}, "mean_difference": 0.0175, "mean_absolute_difference_as_percent_of_the_mean_size": 12.9, "mean_absolute_difference_in_changes_between_members_as_percent_of_their_mean_size": 14.8}}}, {"quantity": "activation energy of that mover's dilute flux in the easiest direction less the perfect crystal's, in eV (with the segregation energy counted)", "methods_and_checks": ["r²SCAN forms and saddles in the DFT code, from a learned potential's search, with the other methods as single points on those structures, scaled to their own lattices. They're at 0 K, with one defect in a small periodic cell. Each activation energy counts from the lowest state in its own cell, so a boundary that binds the mover can have a higher one than the crystal and still carry more. H, B, C, N and O were made to travel only as interstitials. This sort missed its lab check, of activation energies in metals. Differences between guests in one metal were off by 0.41 eV, or 148% of their measured size. Differences between metals' self-diffusion were off by 0.50 eV, or 54% of their measured size. Most guests' measurements are of the triple product, which includes segregation, and were compared with the route's top over the guest in the perfect crystal. The median of three of our higher-energy boundaries stood for a polycrystal. Each was taken in its easiest direction, though a real polycrystal needs the harder ones too."], "members": [{"member": "Cu (fcc)", "note": "For Y in place of Cu, with one Cu vacancy, at the boundary: in this narrow cell it can travel through its periodic image, by a closed row of displaced atoms or by leaving a part of itself behind, which is no lone defect's route. Such forms, and the hops whose proposed paths do so, were set aside. For Y in place of Cu, with one Cu vacancy, at the boundary: its highest hop along [001] moves 4 atoms at once, by 9.6 Å in all, in a cell only 8.8 Å wide, so its barrier may depend on that width.", "r²SCAN": -2.18, "PBEsol": -2.14, "RPBE": -1.8}, {"member": "Mo (bcc)", "note": "For Y in place of Mo, with one Mo vacancy, at the boundary: its highest hop along [001] moves 3 atoms at once, by 6.9 Å in all, in a cell only 7.0 Å wide, so its barrier may depend on that width.", "r²SCAN": -2.73, "PBEsol": -2.51, "RPBE": -2.43}, {"member": "Rh (fcc)", "r²SCAN": -2.4, "PBEsol": -2.63, "RPBE": -2.28}, {"member": "Ir (fcc)", "r²SCAN": -2.89, "PBEsol": -2.98, "RPBE": -2.77}], "agreement": {"margin": 0.05, "all methods": {"on_each_member's_sign": {"agree": 4, "disagree": 0}, "on_each_pair's_order": {"agree": 5, "disagree": 1}}, "PBEsol against r²SCAN": {"on_each_member's_sign": {"agree": 4, "disagree": 0}, "on_each_pair's_order": {"agree": 5, "disagree": 1}, "mean_difference": -0.015, "mean_absolute_difference_as_percent_of_the_mean_size": 5.7, "mean_absolute_difference_in_changes_between_members_as_percent_of_their_mean_size": 60.2}, "RPBE against r²SCAN": {"on_each_member's_sign": {"agree": 4, "disagree": 0}, "on_each_pair's_order": {"agree": 6, "disagree": 0}, "mean_difference": 0.23, "mean_absolute_difference_as_percent_of_the_mean_size": 9.0, "mean_absolute_difference_in_changes_between_members_as_percent_of_their_mean_size": 39.0}}}]}